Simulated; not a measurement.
{"formula": "Y2Ni3AgSn4", "space_group": "P-4m2", "property": "Bader charges", "method": {"name": "r²SCAN, with Bader's analysis of the density", "program": "our DFT code", "known_error": "In our tests on over 100 crystals, our DFT code's and VASP's mean charges of an element differed by 0.01 e in the median, and by about 0.3 e at most, in perchlorates, where our DFT code's match a calculation with all the electrons."}, "notes": ["Sites are numbered by element in the order of the structure's list, and are given only where an element's atoms differ by 0.05 e or more.", "A Bader charge is not an oxidation state: in a salt it's usually smaller, and in an alloy it also counts how the atoms share the space.", "Our own script averages the atoms' charges, and gives any maximum of the density on a bond between two like atoms of a non-metal or metalloid to those atoms.", "Electrons between the atoms, as in an electride, count as an atom's unless the density has a maximum there.", "The values leave out spin–orbit coupling."], "structure": {"cell": {"a": 4.37, "c": 10.466}, "sites": [["Y", "2g", 0, 0.5, 0.2508], ["Ni", "1a", 0, 0, 0], ["Ni", "2g", 0, 0.5, 0.6229], ["Ag", "1b", 0.5, 0.5, 0], ["Sn", "1c", 0.5, 0.5, 0.5], ["Sn", "1d", 0, 0, 0.5], ["Sn", "2g", 0, 0.5, 0.8566]], "relaxed_in": "r²SCAN", "starting_structure": "a guess, made by putting other elements into a known structure and scaling its cell"}, "values": {"mean_charges_e": {"Y": 1.71, "Ni": -0.67, "Ag": -0.56, "Sn": -0.21}, "charges_of_unlike_sites_e": {"Ni1": -0.44, "Ni2": -0.78, "Sn1": -0.07, "Sn2": -0.08, "Sn3": -0.35}, "mean_basin_volumes_Å3": {"Y": 17.1, "Ni": 17.1, "Ag": 20.8, "Sn": 23.4}}, "ground_state": {"method": "r²SCAN", "program": "our DFT code", "energy_above_hull_meV_per_atom": 58, "magnetic_order": "none"}, "run_times": {"this_property": ["Our DFT code, r²SCAN single point with Bader charges (10 atoms, 432 k-points): 51 s on 4 vCPUs (AMD EPYC)."]}}